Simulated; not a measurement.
{"series": "Sn clusters on bare TiN(100)", "what_changes": "the number of atoms", "about": "These values are gathered from the members' own records, and the series may have further members that aren't given here. A pair of members is compared in the methods that have both. The methods disagree on it if two put it in opposite orders, each by more than any stated margin, and it's otherwise too close to tell if one is within that margin. Signs are counted likewise. A percentage is null where the mean size is within the margin. Agreement between methods doesn't show that they're right.", "quantities": [{"quantity": "binding of the last atom, against a lone adatom, in eV", "methods_and_checks": ["Slab DFT in our DFT code, on the lowest flat and heaped clusters that a search with learned potentials and DFT found. Each semilocal method relaxed those, and any hybrid's or VASP's values are single points. A positive binding is a gain. One that breaks or much stretches a bond of the slab counts as reacted, and is used only where no other was found, or where most clusters react. A cluster is heaped if an atom sits on top of others, or stands over 1.2 Å above one and clearly further from the slab, so an upright one counts. Any other is called flat, and can be tilted, puckered or even three-dimensional. Either may be a saddle. This method missed our own marks against measurements. In r²SCAN+rVV10, dimers' binding on metals had a median error of 47% (0.09 eV; always guessing the measured median gives 34%), too strong in 6 of 14, with the right sign in 10 of 11 changes over 0.1 eV. Lone atoms' binding, nearly all on metals, had a median error of 26% (0.53 eV; always guessing the measured median gives 15%), too strong in 21 of 26, with the right sign in 48 of 62 changes over 0.1 eV. Whether the flat cluster of six is the lower gave the observed wetting in 50 of 59 pairs, and wrongly said 'wets' in 9 and 'does not wet' in 0, while guessing that metals alone are wetted gets 50. No nitride, silica or passivated face was among these. The search can miss a form's lowest cluster, and the slab, its mesh or a sheet's cell can be too small. A search of twice the effort from another seed, on 25 random pairs whose surface mostly stays intact, ended over 0.1 eV lower for 8 of 129 structures and as much higher for 1 (by at most 1.2 eV, or 11% of that one's binding against free atoms). It found 6 forms that the first hadn't, and missed 3. With a denser mesh (and a metal one layer thicker) or a wider sheet, the binding per atom of 12 clusters of four against free atoms moved by at most 0.09 eV (2%). Heaped less flat moved by at most 0.11 eV (10% of its mean size), but for one case whose new search missed the lowest heap, by 2.0 eV."], "members": [{"member": "2 atoms", "note": "Its own record lists doubts.", "r²SCAN+rVV10": 0.39, "RPBE": 0.5, "PBEsol": 0.58}, {"member": "3 atoms", "note": "Its own record lists doubts.", "r²SCAN+rVV10": 0.18, "RPBE": 0.51, "PBEsol": 0.2}, {"member": "4 atoms", "note": "Its own record lists doubts.", "r²SCAN+rVV10": 0.24, "RPBE": 0.25, "PBEsol": 0.57}, {"member": "5 atoms", "note": "Its own record lists doubts.", "r²SCAN+rVV10": 0.12, "RPBE": 0.98, "PBEsol": 0.24}, {"member": "6 atoms", "note": "Its own record lists doubts.", "r²SCAN+rVV10": 0.3, "RPBE": 0.26, "PBEsol": 0.29}], "agreement": {"margin": 0.05, "all methods": {"on_each_member's_sign": {"agree": 5, "disagree": 0}, "on_each_pair's_order": {"agree": 1, "disagree": 7, "too_close_to_tell": 2}}, "RPBE against r²SCAN+rVV10": {"on_each_member's_sign": {"agree": 5, "disagree": 0}, "on_each_pair's_order": {"agree": 2, "disagree": 6, "too_close_to_tell": 2}, "mean_difference": 0.254, "mean_absolute_difference_as_percent_of_the_mean_size": 109.8, "mean_absolute_difference_in_changes_between_members_as_percent_of_their_mean_size": 321.2}, "PBEsol against r²SCAN+rVV10": {"on_each_member's_sign": {"agree": 5, "disagree": 0}, "on_each_pair's_order": {"agree": 6, "disagree": 1, "too_close_to_tell": 3}, "mean_difference": 0.13, "mean_absolute_difference_as_percent_of_the_mean_size": 54.5, "mean_absolute_difference_in_changes_between_members_as_percent_of_their_mean_size": 128.8}}}, {"quantity": "heaped less flat, for the whole cluster (positive if flat is lower), in eV", "methods_and_checks": ["Slab DFT in our DFT code, on the lowest flat and heaped clusters that a search with learned potentials and DFT found. Each semilocal method relaxed those, and any hybrid's or VASP's values are single points. A positive binding is a gain. One that breaks or much stretches a bond of the slab counts as reacted, and is used only where no other was found, or where most clusters react. A cluster is heaped if an atom sits on top of others, or stands over 1.2 Å above one and clearly further from the slab, so an upright one counts. Any other is called flat, and can be tilted, puckered or even three-dimensional. Either may be a saddle. This method missed our own marks against measurements. In r²SCAN+rVV10, dimers' binding on metals had a median error of 47% (0.09 eV; always guessing the measured median gives 34%), too strong in 6 of 14, with the right sign in 10 of 11 changes over 0.1 eV. Lone atoms' binding, nearly all on metals, had a median error of 26% (0.53 eV; always guessing the measured median gives 15%), too strong in 21 of 26, with the right sign in 48 of 62 changes over 0.1 eV. Whether the flat cluster of six is the lower gave the observed wetting in 50 of 59 pairs, and wrongly said 'wets' in 9 and 'does not wet' in 0, while guessing that metals alone are wetted gets 50. No nitride, silica or passivated face was among these. The search can miss a form's lowest cluster, and the slab, its mesh or a sheet's cell can be too small. A search of twice the effort from another seed, on 25 random pairs whose surface mostly stays intact, ended over 0.1 eV lower for 8 of 129 structures and as much higher for 1 (by at most 1.2 eV, or 11% of that one's binding against free atoms). It found 6 forms that the first hadn't, and missed 3. With a denser mesh (and a metal one layer thicker) or a wider sheet, the binding per atom of 12 clusters of four against free atoms moved by at most 0.09 eV (2%). Heaped less flat moved by at most 0.11 eV (10% of its mean size), but for one case whose new search missed the lowest heap, by 2.0 eV."], "members": [{"member": "4 atoms", "note": "Its own record lists doubts.", "r²SCAN+rVV10": 0.83, "RPBE": 0.21, "PBEsol": 1.04}, {"member": "5 atoms", "note": "Its own record lists doubts.", "r²SCAN+rVV10": 0.04, "RPBE": -0.79, "PBEsol": 0.22}, {"member": "6 atoms", "note": "Its own record lists doubts.", "r²SCAN+rVV10": -0.2, "RPBE": -0.61, "PBEsol": -0.06}], "agreement": {"margin": 0.05, "all methods": {"on_each_member's_sign": {"agree": 2, "disagree": 1}, "on_each_pair's_order": {"agree": 2, "disagree": 1}}, "RPBE against r²SCAN+rVV10": {"on_each_member's_sign": {"agree": 2, "disagree": 0, "too_close_to_tell": 1}, "on_each_pair's_order": {"agree": 2, "disagree": 1}, "mean_difference": -0.62, "mean_absolute_difference_as_percent_of_the_mean_size": 173.8, "mean_absolute_difference_in_changes_between_members_as_percent_of_their_mean_size": 40.8}, "PBEsol against r²SCAN+rVV10": {"on_each_member's_sign": {"agree": 2, "disagree": 0, "too_close_to_tell": 1}, "on_each_pair's_order": {"agree": 3, "disagree": 0}, "mean_difference": 0.177, "mean_absolute_difference_as_percent_of_the_mean_size": 49.5, "mean_absolute_difference_in_changes_between_members_as_percent_of_their_mean_size": 6.8}}}]}